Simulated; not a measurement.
{"material": "P6/mmm YCu₅(10-10) on Pbcn BiVO₄(001)", "family": "metals on semiconductors and insulators", "design": {"substrate": "BiVO4 Pbcn", "film": "YCu5", "fit": 1}, "method": "One abrupt interface between two stoichiometric slabs in vacuum, at 0 K, with the film strained to the substrate. Indices are on the axes of each space group's standard setting. Each crystal was relaxed beforehand in r²SCAN+rVV10 in VASP. The learned potential PET-MAD ranked its faces and endings, and with D3 chose the arrangement, and but for magnetic metals and some other magnets set the film's thinning and inner displacements and each slab's far face, which DFT holds as they are. r²SCAN+rVV10 in our DFT code (PAW, 480 eV, dipole correction) relaxed up to 6 Å on each side of the interface, and the same atoms of each slab alone, for up to three pairs of endings. The values are those of the pair with the highest work of separation less the cost of its two cuts, which is the potential's less what the bare slabs gain in DFT. Band edges are those of the unstrained bulk crystals in HSE06, plus any spin–orbit shift, lined up by the atoms' potentials in each slab's middle, and followed to the interface along any field there. The spin–orbit shifts of BiVO₄ are HSE06's own, on that build. They're how far the whole zone's edges move, against the mean potential, when the coupling is turned on.", "check_against_measurements": {"summary": "The barriers were compared with published measurements on 249 pairs, whatever face was measured and with a pair's two barriers related by its measured gap, and were 0.45 eV off for electrons and 0.53 for holes (root mean square), with the largest misses on wide gaps. Their differences between two substrates under one metal beat predicting none, though for electrons only narrowly without the gaps of over 5 eV, but those between two metals on one substrate didn't: they were 0.44 eV off against 0.38, though 70% of those measured at 0.2 eV or more had the right sign. The works were compared with those of 62 pairs, mostly from liquid drops on ceramics or glass and then raised by 28% (the median by which the solid metals' calculated surface energies exceed their liquids' measured surface tensions), and were 0.76 J/m² too high on average, most of all on nitrides, SiC and diamond, and their differences were worse than predicting none (1.04 against 0.54 J/m²). The dipole is unchecked. Where two metals' barriers were calculated to differ by 0.65 eV or more, the measured difference was typically a third of that, so a ranking of metals is the calculation's, and may not hold in real contacts. The 25 electron barriers that were calculated at 0.6 eV or less, with 1.5 eV or more for holes, were 0.5 eV too low on average. About a fifth of the library was added after this comparison: most of its magnets, ordered alloys and semimetals, every crystal of over 24 atoms, and those with Pr, Nd or a noble gas. Eleven electron barriers with those metals, seven of them Cr's, were then 0.77 eV off, or 0.43 without Cr on BN, which was 2.2 eV too low. Three more were stopped unfinished.", "properties": {"electron barrier": {"bar": "missed, with an error in a change of substrate of 0.63 eV, against a bar of 0.40 and 1.31 for predicting no change", "least_change_taken_as_resolved": "0.65 eV"}, "hole barrier": {"bar": "missed, with an error in a change of substrate of 0.80 eV, against a bar of 0.40 and 1.71 for predicting no change", "least_change_taken_as_resolved": "0.8 eV"}}, "failed": {"a barrier's change between two metals on one substrate": "an error of 0.44 eV, against a bar of 0.40 and 0.38 for predicting no change", "work of separation": "an error in a change of 1.04 J/m², against a bar of 0.45 and 0.54 for predicting no change"}}, "known_limit": "Against measurements of liquid metals on crystals with a gap, this method's works of separation did worse than predicting no change. They are those of ideal, clean faces, and can be many times the measured ones, above all on diamond, SiC and nitrides.", "warnings": ["Nothing tests how far the two crystals would react in time, or whether this interface could be grown. Other faces, endings or oxygen contents can give very different values."], "caution": "Some of these results are doubtful; see the notes after them.", "substrate": {"formula": "BiVO4", "space_group": "Pbcn", "lattice_lengths_A": [5.014, 11.925, 5.257], "face": "(001)", "cells_in_the_ending": 1, "outer_planes_before_relaxing": "O₄, Bi₂V₂ at 1.1 Å, O₄ at 2.1 Å, O₄ at 2.7 Å", "on_the_relaxed_bare_face": "each element's outermost atom lies at a depth of 0.0 Å for O, 1.1 Å for V and 1.3 Å for Bi", "hse06_gap_eV": 3.38, "r2scan_rvv10_gap_without_spin_orbit_coupling_eV": 2.7, "spin_orbit_coupling_included": true, "bare_ionisation_energy_eV": 8.25, "bare_electron_affinity_eV": 4.86}, "film": {"formula": "YCu5", "space_group": "P6/mmm", "lattice_lengths_A": [4.995, 4.995, 4.01], "face": "(10-10)", "cells_in_the_ending": 1, "outer_planes_before_relaxing": "YCu, Cu at 1.4 Å, Cu₂ at 2.2 Å, Cu at 2.9 Å", "on_the_relaxed_bare_face": "each element's outermost atom lies at a depth of 0.0 Å for Cu and 0.0 Å for Y", "note": "The lattice lengths are the unstrained crystal's, and the bare levels the strained film's.", "bare_work_function_eV": 3.39}, "fit": "3 cells of YCu₅(10-10) on 1 of BiVO₄(001), with [1-210] along [100], in 59.8 Å² and 138 atoms; the film is strained by +0.4% and −0.9% in the plane and +0.4% along its normal", "values": {"electron_barrier_eV": 0.2, "hole_barrier_eV": 3.19, "work_of_separation_J_per_m2": 2.34, "shortest_distance_across_A": 1.94, "interface_dipole_eV": -1.67}, "standard_errors": {"electron_barrier_eV": 0.2, "hole_barrier_eV": 0.2, "interface_dipole_eV": 0.2}, "definitions": {"electron_barrier_eV": "The substrate's conduction edge less the Fermi level.", "hole_barrier_eV": "The Fermi level less the substrate's valence edge.", "work_of_separation_J_per_m2": "The energy to part the interface into two relaxed slabs, with the film still strained.", "shortest_distance_across_A": "The shortest distance between an atom of the substrate and one of the film.", "interface_dipole_eV": "How far joining raises the film's levels against the substrate's, from where a common vacuum level puts them.", "standard_errors": "Rough allowances for tied endings, a field in a slab, charge in r²SCAN's bands or a semimetal's gap on the k-mesh. They aren't statistical, and leave out the method's own error."}, "search": ["the learned potential PET-MAD, with D3's dispersion, relaxed 32 placings of 2 pairs of endings, and has a work of separation of 2.53 J/m² for this one", "BiVO₄ ends, before relaxing and in one cell of its face, in O₄, Bi₂V₂ at 1.1 Å, O₄ at 2.1 Å, O₄ at 2.7 Å", "YCu₅ ends, before relaxing and in one cell of its face, in YCu, Cu at 1.4 Å, Cu₂ at 2.2 Å, Cu at 2.9 Å"], "other_endings": ["in the same DFT with YCu₅ ending in Cu, Cu₂ at 0.7 Å, Cu at 1.4 Å, YCu at 2.9 Å, which ranks 1.44 J/m² behind: electron barrier 0.65 eV, hole barrier 2.73 eV, dipole −1.15 eV and work of separation 0.91 J/m², with a bare work function of 4.37 eV for YCu₅ and Cu–O nearest across (its joined cell's furthest atom, of O, moved 0.76 Å)"], "bonding": "shortest distance across 1.94 Å (Cu–O, the film's atom first); contacts within 1.17 times their covalent radii and 0.7 Å of both atoms' shortest: Cu–O 5.0 per nm² at 1.94–2.10 Å, Y–O 13.4 per nm² at 2.17–2.34 Å, Cu–V 1.7 per nm² at 2.53 Å", "structure": {"cell_A": [[5.014, 0.0, 0.0], [0.0, 11.925, 0.0], [0.0, 0.0, 44.8]], "symbols": "O O O O Bi Bi V V O O O O O O O O Bi Bi V V O O O O O O O O Bi Bi V V O O O O O O O O Bi Bi V V O O O O O O O O Bi Bi V V O O O O O O O O Bi Bi V V O O O O O O O O Bi Bi V V O O O O Cu Cu Cu Cu Y Cu Cu Cu Cu Cu Y Cu Cu Cu Cu Cu Y Cu Cu Cu Cu Cu Y Cu Cu Cu Cu Cu Y Cu Cu Cu Cu Cu Y Cu Cu Cu Cu Cu Y Cu Cu Cu Cu Cu Y Cu Cu Cu Cu Cu Y Cu", "substrate_atoms": 84, "positions_from_the_learned_potential_A": [[0.52, 3.66, 6.86], [1.99, 9.62, 6.87], [3.49, 11.91, 7.19], [4.02, 5.94, 7.18], [4.91, 1.34, 8.16], [2.61, 7.29, 8.16], [4.99, 4.73, 7.95], [2.53, 10.7, 7.95], [1.39, 5.55, 8.76], [1.12, 11.51, 8.77], [3.37, 9.72, 9.12], [4.15, 3.76, 9.12], [1.72, 2.33, 9.65], [0.78, 8.29, 9.65], [3.68, 6.49, 9.89], [3.84, 0.53, 9.89], [4.99, 10.51, 10.63], [2.54, 4.54, 10.63], [0.01, 7.3, 10.76], [2.5, 1.33, 10.76], [1.26, 0.43, 11.58], [1.24, 6.39, 11.58], [4.3, 8.36, 11.84], [3.21, 2.4, 11.84], [0.73, 3.66, 12.24], [1.78, 9.62, 12.25], [3.79, 11.52, 12.46], [3.74, 5.56, 12.46], [0.0, 1.41, 13.33], [2.51, 7.38, 13.33], [0.0, 4.7, 13.33], [2.51, 10.66, 13.33], [1.28, 5.56, 14.21], [1.23, 11.52, 14.21], [3.24, 9.62, 14.43], [4.28, 3.65, 14.43], [1.77, 2.31, 14.86], [0.74, 8.27, 14.86], [3.74, 6.37, 15.09], [3.79, 0.4, 15.09], [0.0, 10.51, 15.96], [2.51, 4.55, 15.96], [0.0, 7.22, 15.96], [2.51, 1.26, 15.96], [1.23, 0.4, 16.84], [1.28, 6.37, 16.84], [4.28, 8.27, 17.06], [3.24, 2.31, 17.06], [0.74, 3.65, 17.49], [1.77, 9.62, 17.49], [3.79, 11.52, 17.71], [3.74, 5.56, 17.71], [0.0, 1.41, 18.59], [2.51, 7.38, 18.59], [0.0, 4.7, 18.59], [2.51, 10.66, 18.59], [1.33, 5.49, 19.5], [1.28, 11.56, 19.5], [3.28, 9.67, 19.73], [4.2, 3.72, 19.69], [1.6, 2.27, 20.21], [0.82, 8.21, 20.12], [3.67, 6.41, 20.61], [3.87, 0.47, 20.44], [4.99, 10.53, 21.19], [2.43, 4.57, 21.17], [0.08, 7.24, 21.29], [2.46, 1.2, 21.21], [1.59, 11.9, 22.21], [1.13, 6.2, 22.1], [4.6, 8.4, 22.47], [3.07, 2.3, 22.3], [0.63, 3.86, 23.14], [1.86, 9.91, 24.4], [3.98, 11.31, 23.11], [3.8, 5.56, 24.37], [4.86, 1.98, 23.86], [2.96, 7.7, 23.95], [0.42, 4.88, 24.55], [2.53, 11.45, 23.97], [1.21, 6.43, 25.17], [1.77, 1.1, 24.51], [3.36, 11.61, 25.7], [1.69, 3.77, 25.64], [2.58, 9.52, 37.94], [3.79, 11.5, 37.23], [1.38, 11.5, 37.23], [0.08, 9.52, 36.75], [2.59, 9.52, 35.2], [0.08, 11.51, 35.17], [0.08, 9.52, 33.73], [1.34, 11.51, 33.04], [3.84, 11.51, 33.04], [2.59, 9.52, 32.31], [0.09, 9.51, 30.9], [2.54, 11.5, 30.89], [2.59, 9.5, 29.46], [3.91, 11.49, 28.9], [1.37, 11.51, 28.71], [0.12, 9.5, 28.04], [2.62, 9.73, 26.54], [0.02, 11.54, 26.7], [2.58, 1.57, 37.94], [3.79, 3.55, 37.23], [1.38, 3.55, 37.23], [0.08, 1.57, 36.75], [2.59, 1.57, 35.2], [0.08, 3.56, 35.17], [0.08, 1.57, 33.73], [1.34, 3.56, 33.04], [3.84, 3.56, 33.04], [2.59, 1.57, 32.31], [0.09, 1.58, 30.92], [2.62, 3.57, 30.88], [2.6, 1.57, 29.44], [3.84, 3.57, 28.74], [1.3, 3.55, 28.81], [0.08, 1.56, 28.13], [2.52, 1.76, 26.43], [4.96, 3.42, 26.56], [2.58, 5.54, 37.94], [3.79, 7.53, 37.23], [1.38, 7.53, 37.23], [0.08, 5.54, 36.75], [2.59, 5.54, 35.2], [0.08, 7.53, 35.17], [0.08, 5.54, 33.73], [1.34, 7.53, 33.04], [3.84, 7.53, 33.04], [2.59, 5.54, 32.31], [0.08, 5.56, 30.88], [2.6, 7.52, 30.86], [2.58, 5.55, 29.4], [3.85, 7.53, 28.66], [1.34, 7.53, 28.66], [0.14, 5.54, 28.06], [2.77, 5.45, 26.42], [4.92, 7.62, 26.4]], "relaxed_positions_A": [[0.52, 3.66, 6.86], [1.99, 9.62, 6.87], [3.49, 11.91, 7.19], [4.02, 5.94, 7.18], [4.91, 1.34, 8.16], [2.61, 7.29, 8.16], [4.99, 4.73, 7.95], [2.53, 10.7, 7.95], [1.39, 5.55, 8.76], [1.12, 11.51, 8.77], [3.37, 9.72, 9.12], [4.15, 3.76, 9.12], [1.72, 2.33, 9.65], [0.78, 8.29, 9.65], [3.68, 6.49, 9.89], [3.84, 0.53, 9.89], [4.99, 10.51, 10.63], [2.54, 4.54, 10.63], [0.01, 7.3, 10.76], [2.5, 1.33, 10.76], [1.26, 0.43, 11.58], [1.24, 6.39, 11.58], [4.3, 8.36, 11.84], [3.21, 2.4, 11.84], [0.73, 3.66, 12.24], [1.78, 9.62, 12.25], [3.79, 11.52, 12.46], [3.74, 5.56, 12.46], [0.0, 1.41, 13.33], [2.51, 7.38, 13.33], [0.0, 4.7, 13.33], [2.51, 10.66, 13.33], [1.28, 5.56, 14.21], [1.23, 11.52, 14.21], [3.24, 9.62, 14.43], [4.28, 3.65, 14.43], [1.77, 2.31, 14.86], [0.74, 8.27, 14.86], [3.74, 6.37, 15.09], [3.79, 0.4, 15.09], [0.0, 10.51, 15.96], [2.51, 4.55, 15.96], [0.0, 7.22, 15.96], [2.51, 1.26, 15.96], [1.23, 0.4, 16.84], [1.28, 6.37, 16.84], [4.28, 8.27, 17.06], [3.24, 2.31, 17.06], [0.74, 3.65, 17.49], [1.77, 9.62, 17.49], [3.79, 11.52, 17.71], [3.74, 5.56, 17.71], [0.0, 1.41, 18.59], [2.51, 7.38, 18.59], [0.0, 4.7, 18.59], [2.51, 10.66, 18.59], [1.34, 5.48, 19.47], [1.34, 11.65, 19.5], [3.23, 9.65, 19.72], [4.22, 3.7, 19.68], [1.61, 2.31, 20.17], [0.78, 8.19, 19.99], [3.68, 6.39, 20.57], [3.91, 0.51, 20.45], [4.97, 10.58, 21.29], [2.36, 4.53, 21.19], [0.07, 7.25, 21.21], [2.41, 1.15, 21.16], [1.78, 11.66, 22.16], [1.18, 6.27, 22.02], [4.58, 8.42, 22.39], [2.99, 2.22, 22.31], [0.64, 3.97, 23.01], [1.98, 9.81, 24.34], [4.17, 11.38, 23.19], [3.78, 5.54, 24.34], [4.93, 1.94, 23.58], [2.94, 7.67, 23.9], [0.42, 4.89, 24.5], [2.58, 11.39, 23.94], [1.2, 6.43, 25.07], [1.7, 0.93, 24.49], [3.41, 11.57, 25.7], [1.7, 3.74, 25.51], [2.61, 9.5, 37.95], [3.81, 11.49, 37.24], [1.4, 11.49, 37.24], [0.1, 9.5, 36.76], [2.61, 9.5, 35.22], [0.1, 11.49, 35.18], [0.1, 9.5, 33.74], [1.36, 11.49, 33.05], [3.87, 11.49, 33.05], [2.61, 9.5, 32.33], [0.11, 9.5, 30.88], [2.58, 11.5, 30.89], [2.63, 9.49, 29.44], [3.93, 11.48, 28.85], [1.39, 11.49, 28.69], [0.16, 9.48, 28.0], [2.68, 9.69, 26.53], [0.08, 11.51, 26.66], [2.61, 1.55, 37.95], [3.81, 3.54, 37.24], [1.4, 3.54, 37.24], [0.1, 1.55, 36.76], [2.61, 1.55, 35.22], [0.1, 3.54, 35.18], [0.1, 1.55, 33.74], [1.36, 3.54, 33.05], [3.87, 3.54, 33.05], [2.61, 1.55, 32.33], [0.11, 1.58, 30.89], [2.64, 3.55, 30.87], [2.62, 1.54, 29.37], [3.86, 3.54, 28.7], [1.34, 3.54, 28.78], [0.13, 1.56, 28.06], [2.6, 1.73, 26.29], [5.03, 3.48, 26.56], [2.61, 5.52, 37.95], [3.81, 7.51, 37.24], [1.4, 7.51, 37.24], [0.1, 5.52, 36.76], [2.61, 5.53, 35.22], [0.1, 7.51, 35.18], [0.1, 5.53, 33.74], [1.36, 7.51, 33.05], [3.87, 7.51, 33.05], [2.61, 5.53, 32.33], [0.1, 5.54, 30.86], [2.62, 7.5, 30.85], [2.62, 5.53, 29.36], [3.89, 7.52, 28.65], [1.39, 7.51, 28.64], [0.15, 5.52, 28.04], [2.78, 5.43, 26.38], [5.07, 7.54, 26.44]], "largest_force_eV_per_A": 0.045}, "notes_on_the_results": {"warnings": ["The Fermi level has reached r²SCAN's own conduction band, whose carriers hold it back, so the barriers are less sure. The edges are read just behind the relaxed atoms.", "The joined cell has rearranged, moving an atom of O in BiVO₄ by 2.5 Å, and another search could end elsewhere.", "The comparison with measurements had no search of the whole zone, and took every spin–orbit shift from r²SCAN, so it doesn't test how the edges of BiVO₄ are found here."]}, "run_times": ["structure search with the learned potential PET-MAD and D3 (138 atoms): 377 s on 16 vCPUs (AMD EPYC).", "r²SCAN+rVV10 potentials and edges of a bulk crystal in our DFT code (24 atoms): 9 s on 16 vCPUs (AMD EPYC).", "HSE06 band edges of a bulk crystal in our DFT code (24 atoms): 12 s on 60 vCPUs (AMD EPYC).", "r²SCAN+rVV10 relaxation of a slab in our DFT code, 6 runs (54 to 138 atoms): 58 to 2,185 s each on 16 vCPUs (AMD EPYC, Intel Xeon).", "r²SCAN+rVV10 single point of a slab in our DFT code, 5 runs (54 to 138 atoms): 88 to 649 s each on 16 vCPUs (AMD EPYC, Intel Xeon).", "HSE06 band edges of BiVO₄, at listed points and over the zone, in our DFT code (24 atoms): 27 s on 16 vCPUs (AMD EPYC).", "HSE06 band edges of BiVO₄ over the zone, without and with spin–orbit coupling, each started from r²SCAN, in our DFT code (24 atoms): 334 s on 16 vCPUs (Intel Xeon)."]}